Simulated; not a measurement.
{"material": "P4₂/mnm MgF₂(100) on F-43m GaAs(100)", "family": "junctions of semiconductors and insulators", "design": {"substrate": "GaAs", "film": "MgF2", "fit": 1}, "method": "One abrupt interface between two stoichiometric slabs in vacuum, at 0 K, with the film strained to the substrate. Indices are on the axes of each space group's standard setting. Each crystal was relaxed beforehand in r²SCAN+rVV10 in VASP. The learned potential PET-MAD ranked its faces and endings, and with D3 chose the arrangement, and but for magnetic metals and some other magnets set the film's thinning and inner displacements and each slab's far face, which DFT holds as they are. r²SCAN+rVV10 in our DFT code (PAW, 480 eV, dipole correction) relaxed up to 6 Å on each side of the interface, and the same atoms of each slab alone, for up to three pairs of endings. The values are those of the pair with the highest work of separation less the cost of its two cuts, which is the potential's less what the bare slabs gain in DFT. Band edges are those of the unstrained bulk crystals in HSE06, plus any spin–orbit shift from r²SCAN in VASP, lined up by the atoms' potentials in each slab's middle, and followed to the interface along any field there.", "check_against_measurements": {"summary": "The valence offsets were compared with published measurements on 103 pairs, whatever face was measured, and the conduction offsets on 40, many of them derived from measured gaps. They were 0.91 and 0.93 eV off (root mean square). Half of the valence offsets were within 0.38 eV, but 19 missed by over 1 eV, and the worst by 3.9 eV. Sorted afterwards, those with a face that is said to be made neutral by a partly filled plane, or with a warning of a field, did no better than predicting no change, and those with a gap of over 6 eV were about 1.2 eV off. The work and the dipole are unchecked. About a fifth of the library was added after this comparison: most of its magnets, ordered alloys and semimetals, every crystal of over 24 atoms, and those with Pr, Nd or a noble gas.", "properties": {"valence offset": {"bar": "missed, with a mean error in a change of 0.92 eV, against a bar of 0.35 and 1.76 for predicting no change", "least_change_taken_as_resolved": "0.95 eV"}, "conduction offset": {"bar": "missed, with a mean error in a change of 0.70 eV, against a bar of 0.35 and 1.42 for predicting no change", "least_change_taken_as_resolved": "0.95 eV"}}}, "known_limit": "Our DFT code often warns that a k-mesh, which is shifted off Γ, lacks the crystal's symmetry. For 107 bulk crystals with that warning, the HSE06 gaps were within 0.1 eV of VASP's. Its effect on the slabs is untested.", "warnings": ["Nothing tests how far the two crystals would react in time, or whether this interface could be grown. Other faces, endings or oxygen contents can give very different values."], "caution": "Some of these results are doubtful; see the notes after them.", "substrate": {"formula": "GaAs", "space_group": "F-43m", "lattice_lengths_A": [5.65, 5.65, 5.65], "face": "(100)", "cells_in_the_ending": 2, "outer_planes_before_relaxing": "Ga, As₂ at 1.4 Å, Ga₂ at 2.8 Å", "on_the_relaxed_bare_face": "each element's outermost atom lies at a depth of 0.0 Å for Ga and 0.1 Å for As", "hse06_gap_eV": 1.31, "r2scan_rvv10_gap_without_spin_orbit_coupling_eV": 1.02, "spin_orbit_coupling_included": true, "bare_ionisation_energy_eV": 4.86, "bare_electron_affinity_eV": 3.56}, "film": {"formula": "MgF2", "space_group": "P4_2/mnm", "lattice_lengths_A": [4.586, 4.586, 3.027], "face": "(100)", "cells_in_the_ending": 1, "outer_planes_before_relaxing": "F, Mg at 0.9 Å, F at 1.8 Å, F at 2.3 Å", "on_the_relaxed_bare_face": "each element's outermost atom lies at a depth of 0.0 Å for F and 1.0 Å for Mg", "note": "The lattice lengths are the unstrained crystal's, and the bare levels the strained film's.", "hse06_gap_eV": 9.63, "r2scan_rvv10_gap_without_spin_orbit_coupling_eV": 8.14, "spin_orbit_coupling_included": false, "bare_ionisation_energy_eV": 11.97, "bare_electron_affinity_eV": 2.34}, "fit": "7 cells of MgF₂(100) on 6 of GaAs(100), with [01-1] along [001], in 95.8 Å² and 264 atoms; the film is strained by +3.4% and −4.7% in the plane and +0.4% along its normal", "values": {"valence_offset_eV": -7.11, "conduction_offset_eV": 1.21, "work_of_separation_J_per_m2": 0.21, "shortest_distance_across_A": 2.33, "interface_dipole_eV": -0.01, "alignment": "straddling (type I), with the lower conduction edge in GaAs and the higher valence edge in GaAs"}, "standard_errors": {}, "definitions": {"valence_offset_eV": "The film's valence edge less the substrate's.", "conduction_offset_eV": "The film's conduction edge less the substrate's.", "work_of_separation_J_per_m2": "The energy to part the interface into two relaxed slabs, with the film still strained.", "shortest_distance_across_A": "The shortest distance between an atom of the substrate and one of the film.", "interface_dipole_eV": "How far joining raises the film's levels against the substrate's, from where a common vacuum level puts them."}, "search": ["the learned potential PET-MAD, with D3's dispersion, relaxed 32 placings of 2 pairs of endings, and has a work of separation of 0.22 J/m² for this one", "GaAs(100) is made neutral by a partly filled outer plane, and ends, before relaxing and in 2 cells of its face, in Ga, As₂ at 1.4 Å, Ga₂ at 2.8 Å", "MgF₂ ends, before relaxing and in one cell of its face, in F, Mg at 0.9 Å, F at 1.8 Å, F at 2.3 Å"], "other_endings": ["in the same DFT with GaAs ending in As, Ga₂ at 1.4 Å, As₂ at 2.8 Å, which ranks 0.25 J/m² behind: valence offset −5.89 eV, conduction offset +2.43 eV, dipole +0.56 eV and work of separation 0.32 J/m², with a bare ionisation energy of 5.52 eV for GaAs and F–Ga nearest across (its joined cell's furthest atom, of As, moved 1.77 Å; less sure, for states deep in a bare slab's gap, a rearranged joined cell and a rearranged bare slab)"], "bonding": "shortest distance across 2.33 Å (F–Ga, the film's atom first); contacts within 1.17 times their covalent radii and 0.7 Å of both atoms' shortest: none", "structure": {"cell_A": [[3.995, 3.995, 0.0], [-11.985, 11.985, 0.0], [0.0, 0.0, 56.0]], "symbols": "Ga As As Ga Ga As As Ga Ga As As Ga Ga As As Ga Ga As As Ga Ga As As Ga Ga As As Ga Ga As As Ga Ga As As Ga Ga As As Ga Ga As As Ga Ga As As Ga Ga As As Ga Ga As As Ga Ga As As Ga Ga As As Ga Ga As As Ga Ga As As Ga Ga As As Ga Ga As As Ga Ga As As Ga Ga As As Ga Ga As As Ga Ga As As Ga F Mg F F Mg F F Mg F F Mg F F Mg F F Mg F F Mg F F Mg F F Mg F F Mg F F Mg F F Mg F F Mg F F Mg F F Mg F F Mg F F Mg F F Mg F F Mg F F Mg F F Mg F F Mg F F Mg F F Mg F F Mg F F Mg F F Mg F F Mg F F Mg F F Mg F F Mg F F Mg F F Mg F F Mg F F Mg F F Mg F F Mg F F Mg F F Mg F F Mg F F Mg F F Mg F F Mg F F Mg F F Mg F F Mg F F Mg F F Mg F F Mg F F Mg F F Mg F F Mg F F Mg F F Mg F F Mg F F Mg F", "substrate_atoms": 96, "positions_from_the_learned_potential_A": [[-11.98, 11.98, 7.49], [-0.0, 5.7, 7.58], [-0.01, 2.29, 7.58], [-2.0, 5.99, 9.09], [1.99, 5.99, 9.09], [-2.0, 3.99, 10.54], [2.0, 3.99, 10.54], [-3.99, 3.99, 11.94], [-0.0, 3.99, 11.94], [-0.0, 5.99, 13.36], [-0.0, 2.0, 13.36], [-2.0, 5.99, 14.77], [-2.0, 2.0, 14.77], [-2.0, 3.99, 16.18], [2.0, 3.99, 16.18], [0.0, 0.0, 17.59], [-0.0, 3.99, 17.59], [-0.0, 5.99, 19.01], [-0.0, 2.0, 19.01], [-2.0, 5.99, 20.42], [-2.0, 2.0, 20.42], [-2.0, 3.99, 21.83], [2.0, 3.99, 21.83], [-7.99, 15.96, 23.28], [0.0, 3.95, 23.25], [0.0, 5.96, 24.61], [-0.0, 1.97, 24.69], [1.97, 2.01, 26.18], [1.96, 5.97, 26.1], [-2.42, 4.0, 27.49], [2.17, 4.02, 27.65], [-0.15, 4.04, 27.91], [-3.99, 3.99, 7.49], [-4.0, 9.7, 7.58], [-4.0, 6.28, 7.58], [-6.0, 9.99, 9.09], [-2.0, 9.99, 9.09], [-6.0, 7.99, 10.54], [-2.0, 7.99, 10.54], [-7.99, 7.99, 11.94], [-3.99, 7.99, 11.94], [-3.99, 9.99, 13.36], [-3.99, 5.99, 13.36], [-5.99, 9.99, 14.77], [-5.99, 5.99, 14.77], [-5.99, 7.99, 16.18], [-2.0, 7.99, 16.18], [-3.99, 3.99, 17.59], [-3.99, 7.99, 17.59], [-3.99, 9.99, 19.01], [-3.99, 5.99, 19.01], [-5.99, 9.99, 20.42], [-5.99, 5.99, 20.42], [-5.99, 7.99, 21.83], [-2.0, 7.99, 21.83], [-0.0, 7.97, 23.24], [-4.0, 8.02, 23.23], [-4.02, 10.02, 24.62], [-3.99, 6.01, 24.58], [-2.0, 5.97, 26.02], [-5.98, 6.01, 26.0], [-6.25, 7.97, 27.53], [-1.68, 8.01, 27.45], [-3.96, 8.0, 27.55], [-7.99, 7.99, 7.49], [-7.99, 13.69, 7.58], [-8.0, 10.28, 7.58], [1.99, 2.0, 9.09], [-6.0, 13.98, 9.09], [-9.99, 11.98, 10.54], [-5.99, 11.98, 10.54], [0.0, 0.0, 11.94], [-7.99, 11.98, 11.94], [-7.99, 13.98, 13.36], [-7.99, 9.99, 13.36], [-9.99, 13.98, 14.77], [-9.99, 9.99, 14.77], [-9.99, 11.98, 16.18], [-5.99, 11.98, 16.18], [-7.99, 7.99, 17.59], [-7.99, 11.98, 17.59], [-7.99, 13.98, 19.01], [-7.99, 9.99, 19.01], [2.0, 2.0, 20.42], [-9.99, 9.99, 20.42], [-9.99, 11.98, 21.83], [-5.99, 11.98, 21.83], [-7.99, 8.04, 23.26], [-7.99, 12.01, 23.28], [-8.0, 13.98, 24.73], [-8.02, 10.02, 24.69], [-6.0, 10.02, 26.1], [-9.99, 10.0, 26.18], [-10.25, 12.0, 27.7], [-5.65, 11.97, 27.62], [-7.94, 11.98, 28.09], [-10.07, 12.85, 48.51], [2.22, 2.42, 47.49], [-8.41, 13.2, 46.64], [0.94, 2.05, 46.06], [0.28, 0.41, 45.16], [-8.36, 14.76, 44.26], [-10.35, 12.77, 43.77], [2.27, 2.41, 42.85], [-8.51, 13.17, 41.93], [0.9, 2.04, 41.46], [0.27, 0.42, 40.55], [-8.35, 14.77, 39.63], [-10.34, 12.77, 39.16], [2.27, 2.41, 38.24], [-8.51, 13.17, 37.33], [0.9, 2.04, 36.86], [0.27, 0.42, 35.94], [-8.33, 14.78, 35.0], [-10.36, 12.77, 34.52], [2.29, 2.41, 33.64], [-8.46, 13.17, 32.75], [1.03, 2.02, 32.17], [0.2, 0.41, 31.21], [-8.18, 14.77, 30.32], [1.35, 3.72, 48.51], [1.65, 5.27, 47.49], [3.0, 4.07, 46.64], [0.37, 4.9, 46.06], [-0.29, 3.27, 45.16], [-0.94, 1.64, 44.26], [1.06, 3.64, 43.77], [1.7, 5.27, 42.85], [2.9, 4.04, 41.93], [0.33, 4.9, 41.46], [-0.3, 3.27, 40.55], [-0.93, 1.64, 39.63], [1.07, 3.64, 39.16], [1.7, 5.27, 38.24], [2.9, 4.04, 37.33], [0.33, 4.9, 36.86], [-0.3, 3.27, 35.94], [-0.9, 1.65, 35.0], [1.09, 3.63, 34.54], [1.74, 5.27, 33.66], [2.91, 4.05, 32.67], [0.37, 4.92, 32.31], [-0.21, 3.29, 31.38], [-0.56, 1.84, 30.23], [0.78, 6.57, 48.51], [-2.92, 4.13, 47.49], [-1.57, 2.93, 46.64], [-0.2, 7.76, 46.06], [-0.87, 6.12, 45.16], [-1.51, 4.49, 44.26], [0.49, 6.49, 43.77], [-2.87, 4.12, 42.85], [-1.67, 2.9, 41.93], [-0.24, 7.75, 41.46], [-0.87, 6.12, 40.55], [-1.5, 4.5, 39.63], [0.5, 6.49, 39.16], [-2.87, 4.12, 38.24], [-1.67, 2.9, 37.33], [-0.24, 7.75, 36.86], [-0.87, 6.12, 35.94], [-1.48, 4.49, 34.99], [0.51, 6.5, 34.53], [-2.85, 4.12, 33.63], [-1.64, 2.91, 32.66], [-0.1, 7.81, 32.09], [-0.85, 6.13, 31.35], [-0.57, 4.69, 30.09], [-4.36, 8.29, 48.51], [-4.06, 9.83, 47.49], [-2.71, 8.64, 46.64], [-5.34, 9.47, 46.06], [-6.0, 7.83, 45.16], [-2.65, 10.2, 44.26], [-4.64, 8.2, 43.77], [-4.01, 9.83, 42.85], [-2.81, 8.61, 41.93], [-5.38, 9.46, 41.46], [-6.01, 7.84, 40.55], [-2.64, 10.2, 39.63], [-4.64, 8.2, 39.16], [-4.01, 9.83, 38.24], [-2.81, 8.61, 37.33], [-5.38, 9.46, 36.86], [-6.01, 7.84, 35.94], [-2.65, 10.2, 35.01], [-4.67, 8.18, 34.5], [-4.02, 9.82, 33.63], [-2.78, 8.61, 32.75], [-5.29, 9.47, 32.12], [-6.12, 7.82, 31.27], [-2.5, 10.23, 30.32], [-3.79, 5.43, 48.51], [-3.49, 6.98, 47.49], [-2.14, 5.78, 46.64], [-4.77, 6.61, 46.06], [-1.44, 8.98, 45.16], [-2.08, 7.34, 44.26], [-4.07, 5.35, 43.77], [-3.44, 6.98, 42.85], [-2.24, 5.75, 41.93], [-4.81, 6.61, 41.46], [-1.44, 8.98, 40.55], [-2.07, 7.35, 39.63], [-4.07, 5.35, 39.16], [-3.44, 6.98, 38.24], [-2.24, 5.75, 37.33], [-4.81, 6.61, 36.86], [-1.44, 8.98, 35.94], [-2.07, 7.33, 34.99], [-4.09, 5.34, 34.49], [-3.45, 6.96, 33.6], [-2.21, 5.72, 32.68], [-4.73, 6.63, 32.09], [-1.54, 8.96, 31.3], [-1.95, 7.32, 30.44], [-4.93, 11.14, 48.51], [-8.63, 8.69, 47.49], [-7.27, 7.5, 46.64], [-5.91, 12.32, 46.06], [-6.57, 10.69, 45.16], [-7.22, 9.06, 44.26], [-5.21, 11.05, 43.77], [-8.57, 8.69, 42.85], [-7.37, 7.46, 41.93], [-5.95, 12.32, 41.46], [-6.58, 10.69, 40.55], [-7.21, 9.06, 39.63], [-5.21, 11.06, 39.16], [-8.57, 8.69, 38.24], [-7.37, 7.46, 37.33], [-5.95, 12.32, 36.86], [-6.58, 10.69, 35.94], [-7.22, 9.06, 35.01], [-5.26, 11.05, 34.48], [-8.57, 8.69, 33.62], [-7.36, 7.46, 32.72], [-5.84, 12.35, 32.06], [-6.62, 10.69, 31.34], [-7.06, 9.18, 30.34], [-9.5, 10.0, 48.51], [-9.2, 11.55, 47.49], [-7.84, 10.35, 46.64], [-10.48, 11.18, 46.06], [-7.14, 13.54, 45.16], [-7.79, 11.91, 44.26], [-9.78, 9.91, 43.77], [-9.14, 11.54, 42.85], [-7.94, 10.32, 41.93], [-10.51, 11.17, 41.46], [-7.15, 13.54, 40.55], [-7.78, 11.91, 39.63], [-9.77, 9.92, 39.16], [-9.14, 11.54, 38.24], [-7.94, 10.32, 37.33], [-10.51, 11.17, 36.86], [-7.15, 13.54, 35.94], [-7.79, 11.91, 35.02], [-9.82, 9.9, 34.48], [-9.16, 11.54, 33.63], [-7.92, 10.34, 32.73], [-10.4, 11.23, 32.08], [-7.2, 13.56, 31.36], [-7.65, 11.98, 30.3]], "relaxed_positions_A": [[-11.98, 11.98, 7.49], [-0.0, 5.7, 7.58], [-0.01, 2.29, 7.58], [-2.0, 5.99, 9.09], [1.99, 5.99, 9.09], [-2.0, 3.99, 10.54], [2.0, 3.99, 10.54], [-3.99, 3.99, 11.94], [0.0, 3.99, 11.94], [0.0, 5.99, 13.36], [0.0, 2.0, 13.36], [-2.0, 5.99, 14.77], [-2.0, 2.0, 14.77], [-2.0, 3.99, 16.18], [2.0, 3.99, 16.18], [0.0, 0.0, 17.59], [0.0, 3.99, 17.59], [0.0, 5.99, 19.01], [0.0, 2.0, 19.01], [-2.0, 5.99, 20.42], [-2.0, 2.0, 20.42], [-2.0, 3.99, 21.83], [2.0, 3.99, 21.83], [-7.99, 15.96, 23.27], [-0.0, 3.95, 23.24], [-0.01, 5.96, 24.61], [-0.01, 1.97, 24.69], [1.98, 2.01, 26.16], [1.95, 5.97, 26.07], [-2.39, 3.98, 27.51], [2.18, 4.01, 27.65], [-0.12, 4.01, 27.84], [-3.99, 3.99, 7.49], [-4.0, 9.7, 7.58], [-4.0, 6.28, 7.58], [-6.0, 9.99, 9.09], [-2.0, 9.99, 9.09], [-6.0, 7.99, 10.54], [-2.0, 7.99, 10.54], [-7.99, 7.99, 11.94], [-3.99, 7.99, 11.94], [-3.99, 9.99, 13.36], [-3.99, 5.99, 13.36], [-5.99, 9.99, 14.77], [-5.99, 5.99, 14.77], [-5.99, 7.99, 16.18], [-2.0, 7.99, 16.18], [-3.99, 3.99, 17.59], [-3.99, 7.99, 17.59], [-3.99, 9.99, 19.01], [-3.99, 5.99, 19.01], [-5.99, 9.99, 20.42], [-5.99, 5.99, 20.42], [-5.99, 7.99, 21.83], [-2.0, 7.99, 21.83], [-0.0, 7.98, 23.23], [-4.0, 8.02, 23.22], [-4.0, 10.01, 24.64], [-3.99, 6.01, 24.59], [-2.01, 5.97, 26.02], [-5.97, 6.0, 26.02], [-6.23, 7.98, 27.57], [-1.67, 8.0, 27.49], [-3.95, 8.01, 27.67], [-7.99, 7.99, 7.49], [-7.99, 13.69, 7.58], [-8.0, 10.28, 7.58], [1.99, 2.0, 9.09], [-6.0, 13.98, 9.09], [-9.99, 11.98, 10.54], [-5.99, 11.98, 10.54], [0.0, 0.0, 11.94], [-7.99, 11.98, 11.94], [-7.99, 13.98, 13.36], [-7.99, 9.99, 13.36], [-9.99, 13.98, 14.77], [-9.99, 9.99, 14.77], [-9.99, 11.98, 16.18], [-5.99, 11.98, 16.18], [-7.99, 7.99, 17.59], [-7.99, 11.98, 17.59], [-7.99, 13.98, 19.01], [-7.99, 9.99, 19.01], [2.0, 2.0, 20.42], [-9.99, 9.99, 20.42], [-9.99, 11.98, 21.83], [-5.99, 11.98, 21.83], [-7.99, 8.02, 23.25], [-7.99, 12.0, 23.26], [-8.0, 13.98, 24.72], [-8.0, 10.01, 24.69], [-5.98, 10.01, 26.1], [-9.99, 10.0, 26.16], [-10.25, 12.0, 27.71], [-5.68, 11.98, 27.65], [-7.96, 11.98, 28.03], [-10.03, 12.86, 48.47], [2.25, 2.42, 47.44], [-8.38, 13.21, 46.59], [0.97, 2.05, 46.01], [0.31, 0.42, 45.12], [-8.33, 14.77, 44.21], [-10.31, 12.77, 43.72], [2.3, 2.42, 42.8], [-8.48, 13.17, 41.88], [0.94, 2.05, 41.42], [0.31, 0.42, 40.5], [-8.31, 14.77, 39.58], [-10.31, 12.77, 39.11], [2.3, 2.42, 38.2], [-8.48, 13.17, 37.28], [0.94, 2.05, 36.81], [0.31, 0.42, 35.9], [-8.32, 14.78, 34.98], [-10.33, 12.78, 34.48], [2.33, 2.43, 33.57], [-8.4, 13.18, 32.75], [1.08, 2.04, 32.11], [0.26, 0.41, 31.13], [-8.19, 14.76, 30.33], [1.38, 3.72, 48.47], [1.68, 5.27, 47.44], [3.03, 4.08, 46.59], [0.4, 4.9, 46.01], [-0.26, 3.27, 45.12], [-0.91, 1.64, 44.21], [1.1, 3.64, 43.72], [1.73, 5.27, 42.8], [2.93, 4.04, 41.88], [0.37, 4.9, 41.42], [-0.26, 3.27, 40.5], [-0.89, 1.64, 39.58], [1.1, 3.64, 39.11], [1.73, 5.27, 38.2], [2.93, 4.04, 37.28], [0.37, 4.9, 36.81], [-0.26, 3.27, 35.9], [-0.89, 1.65, 34.99], [1.12, 3.64, 34.5], [1.78, 5.28, 33.6], [2.99, 4.07, 32.66], [0.44, 4.93, 32.26], [-0.19, 3.29, 31.32], [-0.58, 1.82, 30.22], [0.81, 6.58, 48.47], [-2.88, 4.13, 47.44], [-1.53, 2.93, 46.59], [-0.17, 7.76, 46.01], [-0.83, 6.12, 45.12], [-1.48, 4.49, 44.21], [0.53, 6.49, 43.72], [-2.83, 4.13, 42.8], [-1.63, 2.9, 41.88], [-0.2, 7.75, 41.42], [-0.83, 6.13, 40.5], [-1.47, 4.5, 39.58], [0.53, 6.49, 39.11], [-2.83, 4.13, 38.2], [-1.63, 2.9, 37.28], [-0.2, 7.75, 36.81], [-0.83, 6.13, 35.9], [-1.47, 4.49, 34.98], [0.54, 6.51, 34.49], [-2.82, 4.13, 33.57], [-1.58, 2.92, 32.66], [-0.06, 7.82, 32.04], [-0.82, 6.14, 31.31], [-0.69, 4.68, 30.12], [-4.32, 8.29, 48.47], [-4.02, 9.84, 47.44], [-2.67, 8.64, 46.59], [-5.3, 9.47, 46.01], [-5.97, 7.84, 45.12], [-2.62, 10.2, 44.21], [-4.61, 8.2, 43.72], [-3.97, 9.83, 42.8], [-2.77, 8.61, 41.88], [-5.34, 9.46, 41.42], [-5.97, 7.84, 40.5], [-2.61, 10.21, 39.58], [-4.6, 8.21, 39.11], [-3.97, 9.83, 38.2], [-2.77, 8.61, 37.28], [-5.34, 9.46, 36.81], [-5.97, 7.84, 35.9], [-2.64, 10.2, 35.0], [-4.64, 8.19, 34.46], [-3.99, 9.83, 33.56], [-2.71, 8.62, 32.75], [-5.24, 9.47, 32.05], [-6.1, 7.82, 31.18], [-2.55, 10.2, 30.32], [-3.75, 5.44, 48.47], [-3.45, 6.98, 47.44], [-2.1, 5.79, 46.59], [-4.73, 6.62, 46.01], [-1.4, 8.98, 45.12], [-2.05, 7.35, 44.21], [-4.04, 5.35, 43.72], [-3.4, 6.98, 42.8], [-2.2, 5.76, 41.88], [-4.77, 6.61, 41.42], [-1.41, 8.98, 40.5], [-2.04, 7.35, 39.58], [-4.03, 5.35, 39.11], [-3.4, 6.98, 38.2], [-2.2, 5.76, 37.28], [-4.77, 6.61, 36.81], [-1.41, 8.98, 35.9], [-2.05, 7.33, 34.98], [-4.06, 5.35, 34.46], [-3.42, 6.97, 33.53], [-2.15, 5.73, 32.69], [-4.7, 6.64, 32.02], [-1.52, 8.95, 31.25], [-2.01, 7.3, 30.48], [-4.9, 11.14, 48.47], [-8.59, 8.7, 47.44], [-7.24, 7.5, 46.59], [-5.87, 12.32, 46.01], [-6.54, 10.69, 45.12], [-7.19, 9.06, 44.21], [-5.18, 11.06, 43.72], [-8.54, 8.69, 42.8], [-7.34, 7.47, 41.88], [-5.91, 12.32, 41.42], [-6.54, 10.69, 40.5], [-7.17, 9.06, 39.58], [-5.17, 11.06, 39.11], [-8.54, 8.69, 38.2], [-7.34, 7.47, 37.28], [-5.91, 12.32, 36.81], [-6.54, 10.69, 35.9], [-7.2, 9.06, 35.0], [-5.22, 11.06, 34.45], [-8.53, 8.7, 33.56], [-7.3, 7.47, 32.7], [-5.81, 12.35, 32.06], [-6.59, 10.69, 31.28], [-7.13, 9.16, 30.37], [-9.46, 10.0, 48.47], [-9.16, 11.55, 47.44], [-7.81, 10.35, 46.59], [-10.44, 11.18, 46.01], [-7.11, 13.54, 45.12], [-7.76, 11.91, 44.21], [-9.74, 9.92, 43.72], [-9.11, 11.55, 42.8], [-7.91, 10.32, 41.88], [-10.48, 11.18, 41.42], [-7.11, 13.55, 40.5], [-7.74, 11.92, 39.58], [-9.74, 9.92, 39.11], [-9.11, 11.55, 38.2], [-7.91, 10.32, 37.28], [-10.48, 11.18, 36.81], [-7.11, 13.55, 35.9], [-7.77, 11.91, 35.01], [-9.78, 9.91, 34.45], [-9.12, 11.55, 33.58], [-7.85, 10.35, 32.74], [-10.36, 11.23, 32.05], [-7.16, 13.56, 31.3], [-7.67, 11.98, 30.34]], "largest_force_eV_per_A": 0.053}, "notes_on_the_results": {"warnings": ["GaAs's bare levels, and so the dipole, are those of its partly filled plane, and may be far from a real surface's. So may the line-up, where the crystals hardly bond.", "The joined cell has rearranged, moving an atom of Ga in GaAs by 1.2 Å, and another search could end elsewhere."]}, "run_times": ["structure search with the learned potential PET-MAD and D3 (264 atoms): 558 s on 16 vCPUs (AMD EPYC).", "r²SCAN+rVV10 potentials and edges of a bulk crystal in our DFT code, 2 runs (2 to 6 atoms): 3 to 9 s each on 16 vCPUs (AMD EPYC, Intel Xeon).", "HSE06 band edges of a bulk crystal in our DFT code, 2 runs (2 to 6 atoms): 5 to 11 s each on 16 vCPUs (Intel Xeon).", "r²SCAN+rVV10 relaxation of a slab in our DFT code, 6 runs (96 to 264 atoms): 177 to 4,369 s each on 16 vCPUs (AMD EPYC, Intel Xeon).", "r²SCAN+rVV10 single point of a slab in our DFT code, 5 runs (96 to 264 atoms): 80 to 640 s each on 16 vCPUs (AMD EPYC, Intel Xeon)."]}